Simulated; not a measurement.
{"material": "Pm-3m TiRu(111) on P-3m1 SrMg₂Bi₂(0001)", "family": "metals on semiconductors and insulators", "design": {"substrate": "SrMg2Bi2", "film": "TiRu", "fit": 1}, "method": "One abrupt interface between two stoichiometric slabs in vacuum, at 0 K, with the film strained to the substrate. Indices are on the axes of each space group's standard setting. Each crystal was relaxed beforehand in r²SCAN+rVV10 in VASP. The learned potential PET-MAD ranked its faces and endings, and with D3 chose the arrangement, and but for magnetic metals and some other magnets set the film's thinning and inner displacements and each slab's far face, which DFT holds as they are. r²SCAN+rVV10 in our DFT code (PAW, 480 eV, dipole correction) relaxed up to 6 Å on each side of the interface, and the same atoms of each slab alone, for up to three pairs of endings. The values are those of the pair with the highest work of separation less the cost of its two cuts, which is the potential's less what the bare slabs gain in DFT. Band edges are those of the unstrained bulk crystals in HSE06, plus any spin–orbit shift, lined up by the atoms' potentials in each slab's middle, and followed to the interface along any field there. The spin–orbit shifts of SrMg₂Bi₂ are HSE06's own, on that build. They're how far the whole zone's edges move, against the mean potential, when the coupling is turned on.", "check_against_measurements": {"summary": "The barriers were compared with published measurements on 249 pairs, whatever face was measured and with a pair's two barriers related by its measured gap, and were 0.45 eV off for electrons and 0.53 for holes (root mean square), with the largest misses on wide gaps. Their differences between two substrates under one metal beat predicting none, though for electrons only narrowly without the gaps of over 5 eV, but those between two metals on one substrate didn't: they were 0.44 eV off against 0.38, though 70% of those measured at 0.2 eV or more had the right sign. The works were compared with those of 62 pairs, mostly from liquid drops on ceramics or glass and then raised by 28% (the median by which the solid metals' calculated surface energies exceed their liquids' measured surface tensions), and were 0.76 J/m² too high on average, most of all on nitrides, SiC and diamond, and their differences were worse than predicting none (1.04 against 0.54 J/m²). The dipole is unchecked. Where two metals' barriers were calculated to differ by 0.65 eV or more, the measured difference was typically a third of that, so a ranking of metals is the calculation's, and may not hold in real contacts. The 25 electron barriers that were calculated at 0.6 eV or less, with 1.5 eV or more for holes, were 0.5 eV too low on average. About a fifth of the library was added after this comparison: most of its magnets, ordered alloys and semimetals, every crystal of over 24 atoms, and those with Pr, Nd or a noble gas. Eleven electron barriers with those metals, seven of them Cr's, were then 0.77 eV off, or 0.43 without Cr on BN, which was 2.2 eV too low. Three more were stopped unfinished.", "properties": {"electron barrier": {"bar": "missed, with an error in a change of substrate of 0.63 eV, against a bar of 0.40 and 1.31 for predicting no change", "least_change_taken_as_resolved": "0.65 eV"}, "hole barrier": {"bar": "missed, with an error in a change of substrate of 0.80 eV, against a bar of 0.40 and 1.71 for predicting no change", "least_change_taken_as_resolved": "0.8 eV"}}, "failed": {"a barrier's change between two metals on one substrate": "an error of 0.44 eV, against a bar of 0.40 and 0.38 for predicting no change", "work of separation": "an error in a change of 1.04 J/m², against a bar of 0.45 and 0.54 for predicting no change"}}, "known_limit": "Against measurements of liquid metals on crystals with a gap, this method's works of separation did worse than predicting no change. They are those of ideal, clean faces, and can be many times the measured ones, above all on diamond, SiC and nitrides.", "warnings": ["Nothing tests how far the two crystals would react in time, or whether this interface could be grown. Other faces, endings or oxygen contents can give very different values."], "caution": "Some of these results are doubtful; see the notes after them.", "substrate": {"formula": "SrMg2Bi2", "space_group": "P-3m1", "lattice_lengths_A": [4.796, 4.796, 7.939], "face": "(0001)", "cells_in_the_ending": 1, "outer_planes_before_relaxing": "Mg, Bi at 1.0 Å, Sr at 3.0 Å", "on_the_relaxed_bare_face": "each element's outermost atom lies at a depth of 0.0 Å for Mg, 0.6 Å for Bi and 2.7 Å for Sr", "hse06_gap_eV": 0.48, "r2scan_rvv10_gap_without_spin_orbit_coupling_eV": 1.14, "spin_orbit_coupling_included": true, "bare_ionisation_energy_eV": 3.39, "bare_electron_affinity_eV": 2.91}, "film": {"formula": "TiRu", "space_group": "Pm-3m", "lattice_lengths_A": [3.064, 3.064, 3.064], "face": "(111)", "cells_in_the_ending": 1, "outer_planes_before_relaxing": "Ru, Ti at 0.9 Å, Ru at 1.8 Å, Ti at 2.7 Å", "on_the_relaxed_bare_face": "each element's outermost atom lies at a depth of 0.0 Å for Ru and 0.7 Å for Ti", "note": "The lattice lengths are the unstrained crystal's, and the bare levels the strained film's.", "bare_work_function_eV": 4.3}, "fit": "4 cells of TiRu(111) on 3 of SrMg₂Bi₂(0001), with [1-10] along [1-100], in 59.8 Å² and 101 atoms; the film is strained by −4.1% and −4.1% in the plane and +4.5% along its normal", "values": {"electron_barrier_eV": 0.47, "hole_barrier_eV": 0.01, "work_of_separation_J_per_m2": 2.59, "shortest_distance_across_A": 2.55, "interface_dipole_eV": 0.92}, "standard_errors": {}, "definitions": {"electron_barrier_eV": "The substrate's conduction edge less the Fermi level.", "hole_barrier_eV": "The Fermi level less the substrate's valence edge.", "work_of_separation_J_per_m2": "The energy to part the interface into two relaxed slabs, with the film still strained.", "shortest_distance_across_A": "The shortest distance between an atom of the substrate and one of the film.", "interface_dipole_eV": "How far joining raises the film's levels against the substrate's, from where a common vacuum level puts them."}, "search": ["the learned potential PET-MAD, with D3's dispersion, relaxed 32 placings of 2 pairs of endings, and has a work of separation of 2.73 J/m² for this one", "SrMg₂Bi₂ ends, before relaxing and in one cell of its face, in Mg, Bi at 1.0 Å, Sr at 3.0 Å", "TiRu ends, before relaxing and in one cell of its face, in Ru, Ti at 0.9 Å, Ru at 1.8 Å, Ti at 2.7 Å"], "other_endings": ["in the same DFT with TiRu ending in Ti, Ru at 0.9 Å, Ti at 1.8 Å, Ru at 2.7 Å, which ranks 1.02 J/m² behind: electron barrier 0.18 eV, hole barrier 0.30 eV, dipole +0.30 eV and work of separation 1.57 J/m², with a bare work function of 3.39 eV for TiRu and Ru–Mg nearest across (its joined cell's furthest atom, of Mg, moved 1.64 Å; less sure, for a rearranged joined cell)"], "bonding": "shortest distance across 2.55 Å (Ru–Mg, the film's atom first); contacts within 1.17 times their covalent radii and 0.7 Å of both atoms' shortest: Ru–Mg 20.1 per nm² at 2.55–2.92 Å, Ru–Bi 13.4 per nm² at 2.87–3.40 Å, Ti–Mg 15.1 per nm² at 2.92–3.19 Å, Ti–Bi 6.7 per nm² at 3.10–3.32 Å", "structure": {"cell_A": [[0.0, 8.307, 0.0], [-7.194, -4.153, 0.0], [0.0, 0.0, 48.0]], "symbols": "Mg Bi Sr Bi Mg Mg Bi Sr Bi Mg Mg Bi Sr Bi Mg Mg Bi Sr Bi Mg Mg Bi Sr Bi Mg Mg Bi Sr Bi Mg Mg Bi Sr Bi Mg Mg Bi Sr Bi Mg Mg Bi Sr Bi Mg Ti Ru Ti Ru Ti Ru Ti Ru Ti Ru Ti Ru Ti Ru Ti Ru Ti Ru Ti Ru Ti Ru Ti Ru Ti Ru Ti Ru Ti Ru Ti Ru Ti Ru Ti Ru Ti Ru Ti Ru Ti Ru Ti Ru Ti Ru Ti Ru Ti Ru Ti Ru Ti Ru Ti Ru", "substrate_atoms": 45, "positions_from_the_learned_potential_A": [[-2.4, 1.39, 6.68], [-4.8, 2.77, 7.25], [-4.79, 0.0, 9.38], [-2.4, 1.38, 11.41], [-4.8, 2.77, 12.37], [-2.4, 1.38, 14.36], [-4.8, 2.77, 15.32], [-4.8, 0.0, 17.34], [-2.4, 1.38, 19.35], [-4.8, 2.77, 20.31], [-2.4, 1.38, 22.3], [-4.8, 2.77, 23.26], [-4.94, 0.17, 25.3], [-2.4, 1.38, 27.22], [-3.72, 3.54, 28.44], [-4.8, -2.77, 6.68], [-0.0, 2.77, 7.25], [-7.19, -4.15, 9.38], [-4.8, -2.77, 11.41], [-0.0, 2.77, 12.37], [-4.8, -2.77, 14.36], [-0.0, 2.77, 15.32], [0.0, 0.0, 17.34], [-4.8, -2.77, 19.35], [-0.0, 2.77, 20.31], [-4.8, -2.77, 22.3], [-0.0, 2.77, 23.26], [-0.07, 8.09, 25.29], [-4.8, 5.54, 26.72], [-7.07, -2.71, 28.44], [-0.0, 5.54, 6.68], [-2.4, -1.38, 7.25], [-2.39, 4.16, 9.38], [-0.0, 5.54, 11.41], [-2.4, 6.92, 12.37], [-0.0, 5.54, 14.36], [-2.4, 6.92, 15.32], [-2.4, 4.15, 17.34], [-0.0, 5.54, 19.35], [-2.4, 6.92, 20.31], [-0.0, 5.54, 22.3], [-2.4, 6.92, 23.26], [-2.18, 4.19, 25.29], [-7.19, 1.38, 27.87], [-3.6, -0.84, 28.43], [-2.4, 1.39, 41.32], [-1.2, 7.61, 40.38], [-3.6, -0.69, 39.61], [-2.4, 1.38, 38.6], [-1.2, 7.61, 37.71], [-3.6, -0.69, 36.77], [-2.4, 1.38, 35.86], [-1.2, 7.61, 34.94], [-3.59, -0.69, 34.01], [-2.4, 1.38, 33.12], [-1.2, -0.69, 32.15], [-3.58, -0.67, 31.31], [-2.4, 1.38, 30.27], [-1.15, 7.57, 29.49], [-2.4, 5.54, 41.32], [-1.2, 3.46, 40.38], [-3.6, 3.46, 39.61], [-2.4, 5.54, 38.6], [-1.2, 3.46, 37.71], [-3.6, 3.46, 36.77], [-2.4, 5.54, 35.86], [-1.2, 3.46, 34.94], [-3.6, 3.46, 34.01], [-2.4, 5.53, 33.11], [-1.2, 3.45, 32.15], [-3.59, 3.43, 31.31], [-2.36, 5.53, 30.27], [-1.19, 3.52, 29.49], [-5.99, -0.69, 41.32], [-4.79, 5.54, 40.38], [-7.19, -2.77, 39.61], [-5.99, -0.69, 38.6], [-4.8, 5.54, 37.71], [-7.19, -2.77, 36.77], [-5.99, -0.69, 35.86], [-4.8, 5.54, 34.94], [-0.0, 1.39, 34.01], [-5.99, -0.69, 33.11], [-4.8, 5.54, 32.17], [-0.03, 1.39, 31.31], [-6.01, -0.66, 30.27], [-4.8, 5.54, 29.63], [-5.99, 3.46, 41.32], [-4.79, 1.38, 40.38], [-7.19, 1.38, 39.61], [-5.99, 3.46, 38.6], [-4.8, 1.38, 37.71], [-7.19, 1.38, 36.77], [-5.99, 3.46, 35.86], [-4.8, 1.38, 34.94], [-0.0, 5.54, 34.01], [-6.0, 3.46, 33.11], [-4.79, 1.38, 32.15], [-7.19, 1.38, 31.32], [-6.02, 3.43, 30.28], [-4.85, 1.36, 29.49]], "relaxed_positions_A": [[-2.4, 1.39, 6.68], [-4.8, 2.77, 7.25], [-4.79, 0.0, 9.38], [-2.4, 1.38, 11.41], [-4.8, 2.77, 12.37], [-2.4, 1.38, 14.36], [-4.8, 2.77, 15.32], [-4.8, 0.0, 17.34], [-2.4, 1.38, 19.35], [-4.8, 2.77, 20.31], [-2.4, 1.38, 22.3], [-4.8, 2.77, 23.26], [-4.94, 0.17, 25.29], [-2.39, 1.38, 27.29], [-3.73, 3.54, 28.46], [-4.8, -2.77, 6.68], [-0.0, 2.77, 7.25], [-7.19, -4.15, 9.38], [-4.8, -2.77, 11.41], [0.0, 2.77, 12.37], [-4.8, -2.77, 14.36], [0.0, 2.77, 15.32], [0.0, 0.0, 17.34], [-4.8, -2.77, 19.35], [0.0, 2.77, 20.31], [-4.8, -2.77, 22.3], [0.0, 2.77, 23.26], [-0.07, 8.1, 25.28], [-4.8, 5.54, 26.69], [-7.06, -2.72, 28.47], [-0.0, 5.54, 6.68], [-2.4, -1.38, 7.25], [-2.39, 4.16, 9.38], [0.0, 5.54, 11.41], [-2.4, 6.92, 12.37], [0.0, 5.54, 14.36], [-2.4, 6.92, 15.32], [-2.4, 4.15, 17.34], [0.0, 5.54, 19.35], [-2.4, 6.92, 20.31], [0.0, 5.54, 22.3], [-2.4, 6.92, 23.26], [-2.17, 4.19, 25.3], [-7.2, 1.38, 27.95], [-3.6, -0.84, 28.46], [-2.39, 1.4, 41.37], [-1.19, 7.62, 40.44], [-3.59, -0.68, 39.66], [-2.39, 1.39, 38.65], [-1.19, 7.62, 37.77], [-3.59, -0.68, 36.82], [-2.39, 1.39, 35.92], [-1.19, 7.62, 34.99], [-3.59, -0.69, 34.05], [-2.4, 1.39, 33.17], [-1.19, -0.69, 32.2], [-3.58, -0.68, 31.37], [-2.4, 1.37, 30.39], [-1.16, 7.6, 29.58], [-2.39, 5.55, 41.37], [-1.19, 3.47, 40.44], [-3.59, 3.47, 39.66], [-2.39, 5.55, 38.65], [-1.19, 3.47, 37.77], [-3.59, 3.47, 36.82], [-2.39, 5.55, 35.92], [-1.19, 3.47, 34.99], [-3.59, 3.47, 34.06], [-2.39, 5.54, 33.16], [-1.2, 3.46, 32.19], [-3.59, 3.45, 31.37], [-2.36, 5.54, 30.29], [-1.21, 3.5, 29.57], [-5.99, -0.68, 41.37], [-4.79, 5.55, 40.44], [-7.19, -2.76, 39.66], [-5.99, -0.68, 38.65], [-4.79, 5.55, 37.77], [-7.19, -2.76, 36.82], [-5.99, -0.68, 35.92], [-4.79, 5.55, 34.99], [0.0, 1.39, 34.06], [-5.99, -0.69, 33.16], [-4.79, 5.54, 32.21], [-0.01, 1.4, 31.37], [-6.01, -0.66, 30.29], [-4.79, 5.54, 29.64], [-5.99, 3.47, 41.37], [-4.79, 1.39, 40.44], [-7.19, 1.39, 39.66], [-5.99, 3.47, 38.65], [-4.79, 1.39, 37.77], [-7.19, 1.39, 36.82], [-5.99, 3.47, 35.92], [-4.79, 1.39, 34.99], [0.0, 5.54, 34.05], [-5.99, 3.46, 33.15], [-4.8, 1.39, 32.19], [-7.19, 1.38, 31.35], [-6.02, 3.42, 30.28], [-4.83, 1.36, 29.57]], "largest_force_eV_per_A": 0.028}, "notes_on_the_results": {"warnings": ["The joined cell has rearranged, moving an atom of Mg in SrMg₂Bi₂ by 1.4 Å, and another search could end elsewhere.", "The crystals have begun to react or mix, and the values include that. These atoms have lost at least half of their shortest bonds to their own crystal, and are bonded to the other: 1 Bi of SrMg₂Bi₂ (from Mg to Ru).", "The comparison with measurements had no search of the whole zone, and took every spin–orbit shift from r²SCAN, so it doesn't test how the edges of SrMg₂Bi₂ are found here."]}, "run_times": ["structure search with the learned potential PET-MAD and D3 (101 atoms): 167 s on 16 vCPUs (AMD EPYC).", "r²SCAN+rVV10 potentials and edges of a bulk crystal in our DFT code (5 atoms): 5 s on 16 vCPUs (AMD EPYC).", "HSE06 band edges of a bulk crystal in our DFT code (5 atoms): 10 s on 16 vCPUs (AMD EPYC).", "r²SCAN+rVV10 relaxation of a slab in our DFT code, 5 runs (45 to 101 atoms): 37 to 299 s each on 16 vCPUs (AMD EPYC, Intel Xeon).", "r²SCAN+rVV10 single point of a slab in our DFT code, 2 runs (101 atoms): 389 to 428 s each on 60 vCPUs (Intel Xeon).", "r²SCAN+rVV10 single point of a slab in our DFT code, 3 runs (45 to 56 atoms): 67 to 176 s each on 16 vCPUs (Intel Xeon).", "HSE06 band edges of SrMg₂Bi₂, at listed points and over the zone, in our DFT code (5 atoms): 22 s on 16 vCPUs (Intel Xeon).", "HSE06 band edges of SrMg₂Bi₂ over the zone, without and with spin–orbit coupling, each started from r²SCAN, in our DFT code (5 atoms): 219 s on 16 vCPUs (Intel Xeon)."]}